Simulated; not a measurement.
{"series": "Wet etching by HF₂⁻, with 3 further water molecules: B–NHB(NH₂)₂, with NH₂ or OH on the centre", "what_changes": "the number of OH groups on the centre", "about": "These values are gathered from the members' own records, and the series may have further members that aren't given here. A pair of members is compared in the methods that have both. The methods disagree on it if two put it in opposite orders, each by more than any stated margin, and it's otherwise too close to tell if one is within that margin. Signs are counted likewise. A percentage is null where the mean size is within the margin. Agreement between methods doesn't show that they're right.", "quantities": [{"quantity": "the free-energy barrier at 25 °C, in kJ/mol, as the largest rise from the separate reactants, their complex or an intermediate", "methods_and_checks": ["Each cluster is a free molecule, whose name gives the bond that breaks after a dash, or as atoms 1 and 2 of its SMILES, and one step's rate isn't a film's etch rate. The functionals' values are def2-TZVPD single points by PySCF 2.15.1, in SMD water unless another continuum is named, on B3LYP-D4's structures, which a learned potential proposed, and with B3LYP-D4's vibrations. Any CCSD(T) is Psi4 1.11's DLPNO, with MP2's correction to the basis limit and ωB97M-V's solvation. The separate reactants are the cluster alone, and the etchant with its waters, each at 1 mol/L but for water, which is pure. Every method's barrier is along the path whose top is the lowest found by ωB97M-V, though it may start from a minimum beside that path, and every method's highest free energy is on that same path, which needn't be the lowest by the other methods. These calculations missed their check against measurements. ωB97M-V's barriers are 13 kJ/mol (17%) off on average for molecules in water, and order 49 of 53 clearly different pairs rightly, but its differences are about as far off as the measured ones are large. Against films' etch rates it's 27 kJ/mol (30%) off for Si, Ge and their compounds, and 44 (54%) too low for metals' oxides. It orders only 24 of 35 clear pairs of films rightly, and wrongly makes nitride faster than silica in dilute HF, and Ge slower than Si in H₂O₂."], "members": [{"member": "B(NH₂)₂–NHB(NH₂)₂", "note": "Associative.", "ωB97M-V": 68.5, "PBE0-D3(BJ)": 70.8, "r²SCAN-D4": 59.1, "LC-ωPBE-D3(BJ)": 73.0, "ωB97M-V in C-PCM": 82.3}, {"member": "B(NH₂)(OH)–NHB(NH₂)₂", "note": "Associative.", "ωB97M-V": 62.7, "PBE0-D3(BJ)": 62.8, "r²SCAN-D4": 50.1, "LC-ωPBE-D3(BJ)": 67.7, "ωB97M-V in C-PCM": 71.3}, {"member": "B(OH)₂–NHB(NH₂)₂", "note": "Associative.", "ωB97M-V": 68.3, "PBE0-D3(BJ)": 69.7, "r²SCAN-D4": 57.8, "LC-ωPBE-D3(BJ)": 73.3, "ωB97M-V in C-PCM": 78.5}], "agreement": {"margin": 4.0, "all methods": {"on_each_member's_sign": {"agree": 3, "disagree": 0}, "on_each_pair's_order": {"agree": 2, "disagree": 0, "too_close_to_tell": 1}}, "PBE0-D3(BJ) against ωB97M-V": {"on_each_member's_sign": {"agree": 3, "disagree": 0}, "on_each_pair's_order": {"agree": 2, "disagree": 0, "too_close_to_tell": 1}, "mean_difference": 1.27, "mean_absolute_difference_as_percent_of_the_mean_size": 1.9, "mean_absolute_difference_in_changes_between_members_as_percent_of_their_mean_size": null}, "r²SCAN-D4 against ωB97M-V": {"on_each_member's_sign": {"agree": 3, "disagree": 0}, "on_each_pair's_order": {"agree": 2, "disagree": 0, "too_close_to_tell": 1}, "mean_difference": -10.8, "mean_absolute_difference_as_percent_of_the_mean_size": 16.3, "mean_absolute_difference_in_changes_between_members_as_percent_of_their_mean_size": null}, "LC-ωPBE-D3(BJ) against ωB97M-V": {"on_each_member's_sign": {"agree": 3, "disagree": 0}, "on_each_pair's_order": {"agree": 2, "disagree": 0, "too_close_to_tell": 1}, "mean_difference": 4.83, "mean_absolute_difference_as_percent_of_the_mean_size": 7.3, "mean_absolute_difference_in_changes_between_members_as_percent_of_their_mean_size": null}, "ωB97M-V in C-PCM against ωB97M-V": {"on_each_member's_sign": {"agree": 3, "disagree": 0}, "on_each_pair's_order": {"agree": 2, "disagree": 0, "too_close_to_tell": 1}, "mean_difference": 10.9, "mean_absolute_difference_as_percent_of_the_mean_size": 16.3, "mean_absolute_difference_in_changes_between_members_as_percent_of_their_mean_size": null}}}, {"quantity": "the path's highest free energy above the separate reactants at 25 °C, in kJ/mol", "methods_and_checks": ["Each cluster is a free molecule, whose name gives the bond that breaks after a dash, or as atoms 1 and 2 of its SMILES, and one step's rate isn't a film's etch rate. The functionals' values are def2-TZVPD single points by PySCF 2.15.1, in SMD water unless another continuum is named, on B3LYP-D4's structures, which a learned potential proposed, and with B3LYP-D4's vibrations. Any CCSD(T) is Psi4 1.11's DLPNO, with MP2's correction to the basis limit and ωB97M-V's solvation. The separate reactants are the cluster alone, and the etchant with its waters, each at 1 mol/L but for water, which is pure. Every method's barrier is along the path whose top is the lowest found by ωB97M-V, though it may start from a minimum beside that path, and every method's highest free energy is on that same path, which needn't be the lowest by the other methods. These calculations missed their check against measurements. ωB97M-V's barriers are 13 kJ/mol (17%) off on average for molecules in water, and order 49 of 53 clearly different pairs rightly, but its differences are about as far off as the measured ones are large. Against films' etch rates it's 27 kJ/mol (30%) off for Si, Ge and their compounds, and 44 (54%) too low for metals' oxides. It orders only 24 of 35 clear pairs of films rightly, and wrongly makes nitride faster than silica in dilute HF, and Ge slower than Si in H₂O₂."], "members": [{"member": "B(NH₂)₂–NHB(NH₂)₂", "ωB97M-V": 68.5, "PBE0-D3(BJ)": 70.8, "r²SCAN-D4": 59.1, "LC-ωPBE-D3(BJ)": 73.0, "ωB97M-V in C-PCM": 82.3}, {"member": "B(NH₂)(OH)–NHB(NH₂)₂", "ωB97M-V": 62.7, "PBE0-D3(BJ)": 62.8, "r²SCAN-D4": 50.1, "LC-ωPBE-D3(BJ)": 67.7, "ωB97M-V in C-PCM": 71.3}, {"member": "B(OH)₂–NHB(NH₂)₂", "ωB97M-V": 68.3, "PBE0-D3(BJ)": 69.7, "r²SCAN-D4": 57.8, "LC-ωPBE-D3(BJ)": 73.3, "ωB97M-V in C-PCM": 78.5}], "agreement": {"margin": 4.0, "all methods": {"on_each_member's_sign": {"agree": 3, "disagree": 0}, "on_each_pair's_order": {"agree": 2, "disagree": 0, "too_close_to_tell": 1}}, "PBE0-D3(BJ) against ωB97M-V": {"on_each_member's_sign": {"agree": 3, "disagree": 0}, "on_each_pair's_order": {"agree": 2, "disagree": 0, "too_close_to_tell": 1}, "mean_difference": 1.27, "mean_absolute_difference_as_percent_of_the_mean_size": 1.9, "mean_absolute_difference_in_changes_between_members_as_percent_of_their_mean_size": null}, "r²SCAN-D4 against ωB97M-V": {"on_each_member's_sign": {"agree": 3, "disagree": 0}, "on_each_pair's_order": {"agree": 2, "disagree": 0, "too_close_to_tell": 1}, "mean_difference": -10.8, "mean_absolute_difference_as_percent_of_the_mean_size": 16.3, "mean_absolute_difference_in_changes_between_members_as_percent_of_their_mean_size": null}, "LC-ωPBE-D3(BJ) against ωB97M-V": {"on_each_member's_sign": {"agree": 3, "disagree": 0}, "on_each_pair's_order": {"agree": 2, "disagree": 0, "too_close_to_tell": 1}, "mean_difference": 4.83, "mean_absolute_difference_as_percent_of_the_mean_size": 7.3, "mean_absolute_difference_in_changes_between_members_as_percent_of_their_mean_size": null}, "ωB97M-V in C-PCM against ωB97M-V": {"on_each_member's_sign": {"agree": 3, "disagree": 0}, "on_each_pair's_order": {"agree": 2, "disagree": 0, "too_close_to_tell": 1}, "mean_difference": 10.9, "mean_absolute_difference_as_percent_of_the_mean_size": 16.3, "mean_absolute_difference_in_changes_between_members_as_percent_of_their_mean_size": null}}}]}